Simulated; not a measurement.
{"material": "amorphous Sb₂₅Ge₁₀Se₅₁.₄S₁₃.₇", "family": "chalcogenide glasses", "design": {"Ge": 10, "As": 0, "Sb": 25, "Si": 0, "Ga": 0, "chalcogens": {"Se": 79, "S": 21}}, "nominal_atomic_percent": {"Sb": 25, "Ge": 10, "Se": 51.35, "S": 13.65}, "method": "One small cell of this glass. Two learned potentials were used, both NEPs fitted to r²SCAN-D3. The second is the first, fitted further with 1,739 structures of Sb with S, Se or Te. The second quenched this cell from the melt, at the density of its own larger glasses. The first's quench, which is also among the runs, only gave the glass's own record its density. r²SCAN-D3 in the DFT code relaxed the atoms without spin, with the volume held, and HSE06 was run on the result. A gap lies between a cell's highest filled and lowest empty levels at Γ. The gap without tail states leaves about four orbitals per hundred atoms out of each band. The formation energy is from the elements' crystals, with no correction. The quench is many orders of magnitude faster than any real melt's, and the glass has no hydrogen or pores, so a deposited film may be denser or lighter. This composition may crystallise or unmix when it is really melted. The potentials' structures are approximate, which can leave the gaps a little too narrow, and the second's haven't been compared with measurements.", "check_against_measurements": "None of these values has been checked against measurements.", "atoms_in_the_cell": {"Ge": 8, "S": 11, "Sb": 20, "Se": 41}, "shows_crystalline_order": false, "formation_energy_ev_per_atom": -0.178, "r2scan_gap_ev": null, "r2scan_gap_without_tail_states_ev": 1.581, "hse06_gap_ev": null, "hse06_gap_without_tail_states_ev": 2.054, "relaxation": {"converged": true, "largest_force_left_ev_per_angstrom": 0.044}, "structure_from_the_learned_potential": {"cubic_cell_side_angstrom": 13.488, "positions_angstrom": {"Ge": [[7.165, 6.449, 7.682], [8.003, 10.868, 2.187], [8.784, 13.081, 5.023], [4.678, 4.793, 1.044], [4.476, 8.114, 5.982], [3.49, 6.251, 12.233], [1.633, 10.656, 5.242], [9.631, 9.893, 10.057]], "S": [[10.614, 12.234, 5.985], [8.287, 6.037, 9.568], [6.814, 4.111, 0.979], [8.842, 5.102, 5.107], [5.809, 10.626, 2.564], [7.423, 9.554, 10.097], [5.33, 1.33, 3.595], [8.836, 6.827, 6.19], [3.537, 4.055, 12.743], [5.877, 8.308, 7.702], [6.945, 12.124, 5.807]], "Sb": [[5.654, 2.956, 9.928], [0.3, 3.322, 7.421], [12.243, 12.99, 4.316], [13.183, 4.533, 1.706], [6.435, 4.764, 4.535], [0.193, 8.953, 1.309], [2.794, 6.91, 3.406], [0.158, 4.593, 11.221], [5.993, 0.901, 5.991], [0.298, 13.428, 0.959], [7.066, 7.356, 11.245], [10.755, 11.278, 13.048], [2.626, 9.331, 9.295], [6.927, 1.628, 0.764], [7.603, 13.336, 11.121], [3.507, 13.292, 2.945], [12.582, 10.663, 8.149], [3.122, 12.157, 11.536], [12.702, 6.758, 8.425], [13.247, 0.486, 10.531]], "Se": [[10.122, 12.254, 10.143], [0.779, 11.582, 12.667], [8.92, 9.041, 3.415], [8.97, 1.421, 12.661], [0.937, 12.891, 5.792], [3.751, 9.629, 11.617], [3.896, 10.434, 5.934], [2.548, 1.216, 0.966], [0.157, 9.282, 10.14], [1.487, 5.177, 8.996], [2.629, 6.655, 6.022], [11.768, 2.079, 4.651], [4.678, 7.16, 0.587], [8.378, 1.865, 5.509], [5.728, 7.345, 4.068], [1.801, 10.383, 2.853], [11.966, 4.976, 6.646], [0.01, 6.827, 3.057], [12.095, 2.392, 9.172], [3.536, 1.806, 8.869], [4.73, 6.51, 10.245], [10.78, 8.929, 11.888], [8.213, 10.688, 13.353], [9.037, 12.982, 2.642], [4.966, 12.081, 1.111], [7.546, 1.429, 9.037], [2.124, 1.706, 10.81], [0.303, 2.797, 3.59], [5.771, 4.622, 7.076], [2.442, 11.906, 8.998], [1.2, 6.827, 12.264], [5.36, 1.338, 12.11], [10.497, 9.056, 8.007], [3.296, 4.389, 2.967], [12.487, 1.508, 12.831], [8.251, 7.336, 1.937], [11.506, 5.844, 10.528], [0.029, 9.21, 6.167], [10.279, 6.598, 0.924], [11.61, 10.333, 1.955], [10.628, 4.555, 2.061]]}}, "structure_relaxed_by_dft": {"cubic_cell_side_angstrom": 13.488, "positions_angstrom": {"Ge": [[7.259, 6.537, 7.353], [8.125, 10.935, 2.291], [8.75, 13.207, 5.171], [4.669, 4.727, 0.828], [4.542, 8.095, 5.791], [3.523, 6.293, 12.048], [1.474, 10.476, 4.983], [9.702, 9.766, 10.152]], "S": [[10.677, 12.635, 6.146], [8.295, 6.047, 9.259], [6.784, 4.068, 0.772], [8.88, 5.16, 4.735], [5.951, 10.572, 2.645], [7.49, 9.447, 10.232], [5.308, 1.334, 3.952], [8.93, 6.854, 5.87], [3.563, 4.086, 12.479], [6.012, 8.425, 7.446], [7.12, 11.988, 5.971]], "Sb": [[5.952, 2.967, 10.031], [13.153, 2.799, 8.174], [12.144, 13.055, 4.203], [13.358, 4.382, 1.636], [6.471, 4.799, 4.268], [0.155, 8.971, 1.186], [2.794, 6.845, 3.173], [0.025, 4.664, 11.455], [5.942, 0.705, 6.396], [0.539, 13.236, 1.324], [7.089, 7.147, 11.081], [10.682, 11.402, 13.069], [2.972, 9.676, 9.241], [6.724, 1.52, 0.642], [7.508, 13.125, 11.039], [3.669, 13.265, 3.118], [12.69, 10.575, 7.974], [2.854, 12.532, 11.536], [12.667, 6.575, 8.385], [12.645, 0.662, 11.367]], "Se": [[9.973, 12.1, 10.126], [0.642, 11.596, 12.761], [9.01, 9.106, 3.544], [8.869, 1.182, 12.695], [0.937, 12.734, 5.532], [3.858, 10.013, 11.615], [3.748, 10.39, 5.802], [2.734, 1.119, 1.079], [0.418, 9.215, 9.812], [1.219, 4.829, 9.111], [2.649, 6.68, 5.804], [11.986, 2.11, 4.818], [4.759, 7.096, 0.431], [8.153, 1.953, 5.686], [5.758, 7.371, 3.84], [2.035, 10.038, 2.689], [11.631, 4.578, 7.044], [0.022, 6.767, 2.975], [11.442, 2.649, 10.126], [3.996, 2.421, 8.68], [4.686, 6.767, 10.046], [11.03, 9.054, 12.004], [8.167, 10.769, 13.453], [9.002, 13.112, 2.796], [5.024, 12.023, 1.253], [7.713, 1.201, 9.013], [1.41, 1.58, 10.76], [0.434, 2.943, 3.789], [5.875, 4.725, 6.781], [2.468, 12.217, 8.995], [1.302, 6.963, 12.113], [5.252, 1.228, 11.972], [10.591, 8.942, 8.091], [3.331, 4.27, 2.752], [12.374, 1.527, 0.412], [8.524, 7.484, 1.9], [11.525, 6.141, 10.687], [13.244, 9.12, 5.823], [10.345, 6.632, 0.698], [11.774, 10.481, 1.96], [10.751, 4.42, 1.522]]}}, "notes_on_the_results": {"why_null": "Values of r2scan_gap_ev and hse06_gap_ev that aren't known to be sound are left out."}, "run_times": ["the first learned potential's quench at 0.5 K/ps in LAMMPS, 4 melts to a run, 4 runs (399 to 401 atoms): 5,250 to 5,300 s each on 4 vCPUs (AMD EPYC).", "the second learned potential's quench at 0.5 K/ps in LAMMPS, 16 melts to a run: 8,022 s on 16 vCPUs (AMD EPYC).", "the second learned potential's quench of small cells in LAMMPS, 6 cells to a run: 122 s on 8 vCPUs (AMD EPYC).", "r²SCAN-D3 relaxation of the atoms in the DFT code, 6 cells to a run: 381 s on 16 vCPUs (Intel Xeon).", "HSE06 single point, 6 cells to a run: 488 s on 16 vCPUs (Intel Xeon).", "r²SCAN-D3 single point, 6 cells to a run: 83 s on 16 vCPUs (Intel Xeon)."]}